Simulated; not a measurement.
{"series": "Slip in NbAs-type TaP", "what_changes": "the fault or slip", "about": "These values are gathered from the members' own records, and the series may have further members that aren't given here. A pair of members is compared in the methods that have both. The methods disagree on it if two put it in opposite orders, each by more than any stated margin, and it's otherwise too close to tell if one is within that margin. Signs are counted likewise. A percentage is null where the mean size is within the margin. Agreement between methods doesn't show that they're right.", "quantities": [{"quantity": "the highest energy on the straight path, in mJ/m²", "methods_and_checks": ["r²SCAN relaxed a member in the DFT code, with plane waves and PAW, and any other functional is a single point on that structure, scaled to its own volume but for HSE06 and TASK. The energy of slip hasn't been checked against measurements."], "members": [{"member": "slip by [0 1 0] on (0 0 1)", "r2SCAN": 2656.0, "PBEsol": 2480.0, "RPBE": 2377.0, "LDA": 2537.0}, {"member": "slip by [1 -1 0] on (0 0 1)", "r2SCAN": 1891.0, "PBEsol": 1919.0, "RPBE": 1722.0, "LDA": 1962.0}, {"member": "slip by [1 -1 0] on (1 1 2)", "r2SCAN": 3142.0, "PBEsol": 3090.0, "RPBE": 2824.0, "LDA": 3159.0}, {"member": "slip by [1 0 0] on (0 1 0)", "r2SCAN": 2766.0, "PBEsol": 2909.0, "RPBE": 2540.0, "LDA": 2988.0}], "agreement": {"margin": 5.0, "all methods": {"on_each_member's_sign": {"agree": 4, "disagree": 0}, "on_each_pair's_order": {"agree": 6, "disagree": 0}}, "PBEsol against r2SCAN": {"on_each_member's_sign": {"agree": 4, "disagree": 0}, "on_each_pair's_order": {"agree": 6, "disagree": 0}, "mean_difference": -14.2, "mean_absolute_difference_as_percent_of_the_mean_size": 3.8, "mean_absolute_difference_in_changes_between_members_as_percent_of_their_mean_size": 26.8}, "RPBE against r2SCAN": {"on_each_member's_sign": {"agree": 4, "disagree": 0}, "on_each_pair's_order": {"agree": 6, "disagree": 0}, "mean_difference": -248.0, "mean_absolute_difference_as_percent_of_the_mean_size": 9.5, "mean_absolute_difference_in_changes_between_members_as_percent_of_their_mean_size": 12.9}, "LDA against r2SCAN": {"on_each_member's_sign": {"agree": 4, "disagree": 0}, "on_each_pair's_order": {"agree": 6, "disagree": 0}, "mean_difference": 47.8, "mean_absolute_difference_as_percent_of_the_mean_size": 4.1, "mean_absolute_difference_in_changes_between_members_as_percent_of_their_mean_size": 27.9}}}]}